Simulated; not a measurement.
{"formula": "Ra3Al2Ge2", "space_group": "Immm", "property": "Bader charges", "method": {"name": "r²SCAN, with Bader's analysis of the density", "program": "our DFT code", "known_error": "In our tests on over 100 crystals, our DFT code's and VASP's mean charges of an element differed by 0.01 e in the median, and by about 0.3 e at most, in perchlorates, where our DFT code's match a calculation with all the electrons."}, "notes": ["A Bader charge is not an oxidation state: in a salt it's usually smaller, and in an alloy it also counts how the atoms share the space.", "Our own script averages the atoms' charges, and gives any maximum of the density on a bond between two like atoms of a non-metal or metalloid to those atoms.", "Electrons between the atoms, as in an electride, count as an atom's unless the density has a maximum there.", "The values leave out spin–orbit coupling.", "The remaining notes are on the crystal's structure and ground state.", "Nearly all the compounds of Ra from which the hull is built are copies of like elements' compounds, so a missing competing phase is likelier than usual."], "structure": {"cell": {"a": 4.409, "b": 5.339, "c": 20.445}, "sites": [["Ra", "2a", 0, 0, 0], ["Ra", "4j", 0.5, 0, 0.184], ["Al", "4i", 0, 0, 0.4362], ["Ge", "4j", 0.5, 0, 0.3675]], "relaxed_in": "r²SCAN", "starting_structure": "a guess, made by putting other elements into another crystal's structure, with its cell estimated from like compounds, by learned potentials and a fit to DFT's volumes"}, "values": {"mean_charges_e": {"Ra": 1.16, "Al": 0.31, "Ge": -2.05}, "mean_basin_volumes_Å3": {"Ra": 36.2, "Al": 22.5, "Ge": 43.6}}, "ground_state": {"method": "r²SCAN", "program": "our DFT code", "energy_above_hull_meV_per_atom": 0, "magnetic_order": "none"}, "run_times": {"this_property": ["Our DFT code, r²SCAN single point with Bader charges (7 atoms, 392 k-points): 25 s on 4 vCPUs (Intel Xeon)."]}}